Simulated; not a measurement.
{"series": "Fe clusters on bare Ge(100), with buckled dimers (p(2×2))", "what_changes": "the number of atoms", "about": "These values are gathered from the members' own records, and the series may have further members that aren't given here. A pair of members is compared in the methods that have both. The methods disagree on it if two put it in opposite orders, each by more than any stated margin, and it's otherwise too close to tell if one is within that margin. Signs are counted likewise. A percentage is null where the mean size is within the margin. Agreement between methods doesn't show that they're right.", "quantities": [{"quantity": "energy per atom over the bulk metal, in eV", "methods_and_checks": ["Slab DFT in our DFT code, on the lowest flat and heaped clusters that a search with learned potentials and DFT found. Each semilocal method relaxed those, and any hybrid's or VASP's values are single points. A positive binding is a gain. One that breaks or much stretches a bond of the slab counts as reacted, and is used only where no other was found, or where most clusters react. A cluster is heaped if an atom sits on top of others, or stands over 1.2 Å above one and clearly further from the slab, so an upright one counts. Any other is called flat, and can be tilted, puckered or even three-dimensional. Either may be a saddle. This method missed our own marks against measurements. In r²SCAN+rVV10, dimers' binding on metals had a median error of 47% (0.09 eV; always guessing the measured median gives 34%), too strong in 6 of 14, with the right sign in 10 of 11 changes over 0.1 eV. Lone atoms' binding, nearly all on metals, had a median error of 26% (0.53 eV; always guessing the measured median gives 15%), too strong in 21 of 26, with the right sign in 48 of 62 changes over 0.1 eV. Whether the flat cluster of six is the lower gave the observed wetting in 50 of 59 pairs, and wrongly said 'wets' in 9 and 'does not wet' in 0, while guessing that metals alone are wetted gets 50. No nitride, silica or passivated face was among these. The search can miss a form's lowest cluster, and the slab, its mesh or a sheet's cell can be too small. A search of twice the effort from another seed, on 25 random pairs whose surface mostly stays intact, ended over 0.1 eV lower for 8 of 129 structures and as much higher for 1 (by at most 1.2 eV, or 11% of that one's binding against free atoms). It found 6 forms that the first hadn't, and missed 3. With a denser mesh (and a metal one layer thicker) or a wider sheet, the binding per atom of 12 clusters of four against free atoms moved by at most 0.09 eV (2%). Heaped less flat moved by at most 0.11 eV (10% of its mean size), but for one case whose new search missed the lowest heap, by 2.0 eV."], "members": [{"member": "2 atoms", "note": "The surface reacts, and a lower structure may well have been missed.", "r²SCAN+rVV10": 1.07, "PBEsol": 1.0, "rev-vdW-DF2": 1.07}, {"member": "3 atoms", "note": "The cluster that the energies use lies wholly beneath the slab's top layer, so they say nothing of how the metal binds to this surface or wets it. The surface reacts, and a lower structure may well have been missed.", "r²SCAN+rVV10": 0.81, "PBEsol": 0.51, "rev-vdW-DF2": 0.52}], "agreement": {"margin": 0.04, "all methods": {"on_each_member's_sign": {"agree": 2, "disagree": 0}, "on_each_pair's_order": {"agree": 1, "disagree": 0}}, "PBEsol against r²SCAN+rVV10": {"on_each_member's_sign": {"agree": 2, "disagree": 0}, "on_each_pair's_order": {"agree": 1, "disagree": 0}, "mean_difference": -0.185, "mean_absolute_difference_as_percent_of_the_mean_size": 19.7, "mean_absolute_difference_in_changes_between_members_as_percent_of_their_mean_size": 88.5}, "rev-vdW-DF2 against r²SCAN+rVV10": {"on_each_member's_sign": {"agree": 2, "disagree": 0}, "on_each_pair's_order": {"agree": 1, "disagree": 0}, "mean_difference": -0.145, "mean_absolute_difference_as_percent_of_the_mean_size": 15.4, "mean_absolute_difference_in_changes_between_members_as_percent_of_their_mean_size": 111.5}}}]}